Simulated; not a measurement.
{"material": "I4/mmm MoSi₂(001) on Pmn2₁ Ag₃AsS₄(010)", "family": "metals on semiconductors and insulators", "design": {"substrate": "Ag3AsS4", "film": "MoSi2", "fit": 1}, "method": "One abrupt interface between two stoichiometric slabs in vacuum, at 0 K, with the film strained to the substrate. Each crystal was relaxed beforehand in r²SCAN+rVV10 in VASP. The learned potential PET-MAD ranked its faces and endings, and with D3 chose the arrangement, and but for a ferromagnet set the film's thinning and inner displacements and each slab's far face, which DFT holds as they are. r²SCAN+rVV10 in our DFT code (PAW, 480 eV, dipole correction) relaxed up to 6 Å on each side of the interface, and the same atoms of each slab alone, for up to three pairs of endings. The values are those of the pair with the highest work of separation less what its two cuts cost in the potential. Band edges are those of the unstrained bulk crystals in HSE06, plus any spin–orbit shift from r²SCAN in VASP, lined up by the atoms' potentials in each slab's middle, and followed to the interface along any field there.", "check_against_measurements": {"summary": "The barriers were compared with published measurements on 249 pairs, whatever face was measured and with a pair's two barriers related by its measured gap, and were 0.45 eV off for electrons and 0.53 for holes (root mean square), with the largest misses on wide gaps. Their differences between two substrates under one metal beat predicting none, though for electrons only narrowly without the gaps of over 5 eV, but those between two metals on one substrate didn't: they were 0.44 eV off against 0.38, though 70% of those measured at 0.2 eV or more had the right sign. The works were compared with those of 62 pairs, mostly from liquid drops on ceramics or glass and then raised by 28% (the median by which the solid metals' calculated surface energies exceed their liquids' measured surface tensions), and were 0.76 J/m² too high on average, most of all on nitrides, SiC and diamond, and their differences were worse than predicting none (1.04 against 0.54 J/m²). The dipole is unchecked. Where two metals' barriers were calculated to differ by 0.65 eV or more, the measured difference was typically a third of that, so a ranking of metals is the calculation's, and may not hold in real contacts. The 25 electron barriers that were calculated at 0.6 eV or less, with 1.5 eV or more for holes, were 0.5 eV too low on average. About a fifth of the library was added after this comparison: most of its magnets, ordered alloys and semimetals, every crystal of over 24 atoms, and those with Pr, Nd or a noble gas. Eleven electron barriers with those metals, seven of them Cr's, were then 0.77 eV off, or 0.43 without Cr on BN, which was 2.2 eV too low. Three more were stopped unfinished.", "properties": {"electron barrier": {"bar": "missed, with an error in a change of substrate of 0.63 eV, against a bar of 0.40 and 1.31 for predicting no change", "least_change_taken_as_resolved": "0.65 eV"}, "hole barrier": {"bar": "missed, with an error in a change of substrate of 0.80 eV, against a bar of 0.40 and 1.71 for predicting no change", "least_change_taken_as_resolved": "0.8 eV"}}, "failed": {"a barrier's change between two metals on one substrate": "an error of 0.44 eV, against a bar of 0.40 and 0.38 for predicting no change", "work of separation": "an error in a change of 1.04 J/m², against a bar of 0.45 and 0.54 for predicting no change"}}, "known_limit": "Against measurements of liquid metals on crystals with a gap, this method's works of separation did worse than predicting no change. They are those of ideal, clean faces, and can be many times the measured ones, above all on diamond, SiC and nitrides.", "warnings": ["Nothing tests whether the two crystals would react, or whether this interface could be grown. Other faces, endings or oxygen contents can give very different values."], "caution": "Some of these results are doubtful; see the notes after them.", "substrate": {"formula": "Ag3AsS4", "space_group": "Pmn2_1", "lattice_lengths_A": [7.725, 6.966, 6.558], "face": "(010)", "cells_in_the_ending": 1, "outer_planes_before_relaxing": "S₂, Ag₂ at 0.3 Å, AgAsS at 1.2 Å, S at 1.7 Å", "hse06_gap_eV": 1.59, "spin_orbit_coupling_included": true, "bare_ionisation_energy_eV": 6.25, "bare_electron_affinity_eV": 4.66}, "film": {"formula": "MoSi2", "space_group": "I4/mmm", "lattice_lengths_A": [3.198, 3.198, 7.817], "face": "(001)", "cells_in_the_ending": 1, "outer_planes_before_relaxing": "Si, Mo at 1.3 Å, Si at 2.6 Å", "bare_work_function_eV": 4.61}, "fit": "10 cells of MoSi₂(001) on 2 of Ag₃AsS₄(010), with [100] along [001], in 101.3 Å² and 218 atoms; the film is strained by +2.5% and −3.4% in the plane and +0.6% along its normal", "values": {"electron_barrier_eV": 0.57, "hole_barrier_eV": 1.02, "work_of_separation_J_per_m2": 1.42, "shortest_distance_across_A": 2.14, "interface_dipole_eV": -0.62}, "standard_errors": {}, "definitions": {"electron_barrier_eV": "The substrate's conduction edge less the Fermi level.", "hole_barrier_eV": "The Fermi level less the substrate's valence edge.", "work_of_separation_J_per_m2": "The energy to part the interface into two relaxed slabs, with the film still strained.", "shortest_distance_across_A": "The shortest distance between an atom of the substrate and one of the film.", "interface_dipole_eV": "How far joining raises the film's levels against the substrate's, from where a common vacuum level puts them."}, "search": ["the learned potential PET-MAD, with D3's dispersion, relaxed 32 placings, and has a work of separation of 1.41 J/m² for this one", "Ag₃AsS₄ ends, before relaxing and in one cell of its face, in S₂, Ag₂ at 0.3 Å, AgAsS at 1.2 Å, S at 1.7 Å", "MoSi₂ ends, before relaxing and in one cell of its face, in Si, Mo at 1.3 Å, Si at 2.6 Å"], "other_endings": [], "bonding": "shortest distance across 2.14 Å (Si–S, the film's atom first); contacts within 1.17 times their covalent radii and 0.7 Å of both atoms' shortest: Si–S 4.9 per nm² at 2.14–2.24 Å, Si–Ag 4.9 per nm² at 2.43–2.62 Å, Si–As 1.0 per nm² at 2.51 Å, Mo–S 1.0 per nm² at 2.77 Å", "structure": {"cell_A": [[6.558, 0.0, 0.0], [0.0, 15.449, 0.0], [0.0, 0.0, 51.2]], "symbols": "S S Ag Ag As S Ag S S Ag S As Ag Ag S S S S Ag Ag As S Ag S S Ag S As Ag Ag S S S S Ag Ag As S Ag S S Ag S As Ag Ag S S S S Ag Ag As S Ag S S Ag S As Ag Ag S S S S Ag Ag As S Ag S S Ag S As Ag Ag S S S S Ag Ag As S Ag S S Ag S As Ag Ag S S S S Ag Ag As S Ag S S Ag S As Ag Ag S S S S Ag Ag As S Ag S S Ag S As Ag Ag S S Si Mo Si Si Mo Si Si Mo Si Si Mo Si Si Mo Si Si Mo Si Si Mo Si Si Mo Si Si Mo Si Si Mo Si Si Mo Si Si Mo Si Si Mo Si Si Mo Si Si Mo Si Si Mo Si Si Mo Si Si Mo Si Si Mo Si Si Mo Si Si Mo Si Si Mo Si Si Mo Si Si Mo Si Si Mo Si Si Mo Si Si Mo Si Si Mo Si Si Mo Si Si Mo Si", "substrate_atoms": 128, "positions_from_the_learned_potential_A": [[6.11, 2.11, 6.57], [6.11, 5.63, 6.58], [3.9, 1.76, 7.53], [3.9, 5.95, 7.54], [0.22, 3.87, 7.69], [2.41, 3.86, 7.63], [6.39, 0.01, 7.99], [2.48, 0.0, 8.5], [5.9, 3.86, 9.73], [3.29, 3.86, 10.04], [5.66, 15.45, 10.43], [3.47, 15.45, 10.47], [0.34, 2.12, 11.23], [0.34, 5.61, 11.23], [2.79, 1.78, 11.54], [2.79, 5.94, 11.54], [6.07, 2.08, 13.66], [6.07, 5.64, 13.66], [3.62, 1.75, 13.97], [3.62, 5.98, 13.97], [0.19, 3.86, 14.77], [2.37, 3.86, 14.77], [6.53, 0.0, 15.03], [2.55, 0.0, 15.41], [5.83, 3.86, 16.76], [3.25, 3.86, 17.14], [5.65, 0.0, 17.4], [3.47, 0.0, 17.4], [0.34, 2.12, 18.2], [0.34, 5.61, 18.2], [2.79, 1.78, 18.5], [2.79, 5.94, 18.5], [6.07, 2.08, 20.63], [6.07, 5.64, 20.63], [3.62, 1.75, 20.94], [3.62, 5.98, 20.94], [0.19, 3.86, 21.73], [2.37, 3.86, 21.74], [6.53, 0.0, 21.99], [2.55, 0.0, 22.38], [5.83, 3.86, 23.73], [3.25, 3.86, 24.11], [5.65, 0.0, 24.36], [3.47, 0.0, 24.37], [0.34, 2.12, 25.16], [0.34, 5.61, 25.16], [2.79, 1.78, 25.47], [2.79, 5.94, 25.47], [6.07, 2.08, 27.6], [6.07, 5.64, 27.6], [3.61, 1.51, 27.92], [3.63, 5.71, 27.88], [0.21, 3.86, 28.66], [2.38, 3.68, 28.6], [0.58, 15.44, 28.54], [2.71, 0.11, 29.83], [5.76, 3.59, 30.6], [3.42, 4.66, 30.71], [5.57, 0.1, 32.17], [3.23, 15.41, 32.04], [0.37, 2.29, 32.53], [6.27, 5.11, 32.58], [2.81, 2.78, 32.29], [2.2, 6.39, 32.17], [6.11, 9.84, 6.57], [6.11, 13.35, 6.58], [3.9, 9.49, 7.53], [3.9, 13.68, 7.54], [0.22, 11.59, 7.69], [2.41, 11.58, 7.63], [6.39, 7.73, 7.99], [2.48, 7.73, 8.5], [5.9, 11.59, 9.73], [3.29, 11.58, 10.04], [5.66, 7.72, 10.43], [3.47, 7.72, 10.47], [0.34, 9.84, 11.23], [0.34, 13.33, 11.23], [2.79, 9.51, 11.54], [2.79, 13.67, 11.54], [6.07, 9.81, 13.66], [6.07, 13.37, 13.66], [3.62, 9.47, 13.97], [3.62, 13.7, 13.97], [0.19, 11.59, 14.77], [2.37, 11.59, 14.77], [6.53, 7.72, 15.03], [2.55, 7.72, 15.41], [5.83, 11.59, 16.76], [3.25, 11.59, 17.14], [5.65, 7.72, 17.4], [3.47, 7.72, 17.4], [0.34, 9.84, 18.2], [0.34, 13.33, 18.2], [2.79, 9.51, 18.5], [2.79, 13.67, 18.5], [6.07, 9.81, 20.63], [6.07, 13.37, 20.63], [3.62, 9.47, 20.94], [3.62, 13.7, 20.94], [0.19, 11.59, 21.73], [2.37, 11.59, 21.74], [6.53, 7.72, 21.99], [2.55, 7.72, 22.38], [5.83, 11.59, 23.73], [3.25, 11.59, 24.11], [5.65, 7.72, 24.36], [3.47, 7.72, 24.37], [0.34, 9.84, 25.16], [0.34, 13.33, 25.16], [2.79, 9.51, 25.47], [2.79, 13.67, 25.47], [6.07, 9.81, 27.6], [6.07, 13.37, 27.6], [3.6, 9.61, 27.91], [3.56, 14.0, 27.99], [0.23, 11.59, 28.67], [2.42, 11.74, 28.62], [0.1, 7.81, 29.06], [2.61, 7.64, 29.04], [5.94, 11.68, 30.73], [3.57, 10.89, 30.76], [5.49, 7.19, 31.17], [3.4, 8.07, 31.06], [6.22, 9.4, 31.9], [0.34, 13.31, 32.48], [1.92, 10.21, 32.57], [2.87, 13.13, 32.19], [5.76, 0.27, 44.63], [4.12, 1.81, 43.38], [5.76, 0.27, 42.13], [0.84, 14.17, 40.82], [5.76, 0.27, 39.54], [4.12, 1.82, 38.26], [5.79, 0.27, 36.97], [4.13, 1.8, 35.74], [5.71, 0.24, 34.41], [5.76, 12.62, 44.63], [4.12, 14.17, 43.38], [5.76, 12.63, 42.13], [0.84, 11.08, 40.82], [5.76, 12.63, 39.54], [4.13, 14.17, 38.26], [5.78, 12.62, 36.96], [4.13, 14.19, 35.76], [5.65, 12.63, 34.46], [5.76, 9.54, 44.63], [4.12, 11.08, 43.38], [5.76, 9.54, 42.13], [0.84, 7.99, 40.82], [5.76, 9.54, 39.54], [4.12, 11.08, 38.26], [5.77, 9.54, 36.95], [4.12, 11.08, 35.71], [5.72, 9.49, 34.39], [5.76, 6.45, 44.63], [4.12, 7.99, 43.38], [5.76, 6.45, 42.13], [0.84, 4.9, 40.82], [5.76, 6.45, 39.54], [4.12, 7.99, 38.26], [5.76, 6.44, 36.99], [4.1, 7.99, 35.7], [5.75, 6.54, 34.51], [5.76, 3.36, 44.63], [4.12, 4.9, 43.38], [5.76, 3.36, 42.13], [0.84, 1.81, 40.82], [5.76, 3.36, 39.54], [4.11, 4.9, 38.25], [5.77, 3.36, 36.96], [4.12, 4.91, 35.69], [5.7, 3.32, 34.45], [2.48, 0.27, 44.63], [0.84, 1.81, 43.38], [2.48, 0.27, 42.13], [4.12, 14.17, 40.82], [2.48, 0.27, 39.54], [0.85, 1.82, 38.24], [2.46, 0.27, 36.98], [0.84, 1.81, 35.64], [2.52, 0.26, 34.49], [2.48, 12.62, 44.63], [0.84, 14.17, 43.38], [2.48, 12.63, 42.13], [4.12, 11.08, 40.82], [2.48, 12.63, 39.54], [0.84, 14.17, 38.24], [2.48, 12.62, 36.95], [0.85, 14.16, 35.64], [2.63, 12.69, 34.37], [2.48, 9.54, 44.63], [0.84, 11.08, 43.38], [2.48, 9.54, 42.13], [4.12, 7.99, 40.82], [2.48, 9.54, 39.54], [0.84, 11.08, 38.24], [2.47, 9.55, 36.97], [0.87, 11.08, 35.66], [2.52, 9.46, 34.45], [2.48, 6.45, 44.63], [0.84, 7.99, 43.38], [2.48, 6.45, 42.13], [4.12, 4.9, 40.82], [2.48, 6.45, 39.54], [0.84, 7.99, 38.26], [2.47, 6.44, 36.95], [0.84, 7.99, 35.73], [2.5, 6.49, 34.35], [2.48, 3.36, 44.63], [0.84, 4.9, 43.38], [2.48, 3.36, 42.13], [4.12, 1.81, 40.82], [2.48, 3.36, 39.54], [0.85, 4.9, 38.24], [2.47, 3.37, 36.92], [0.86, 4.91, 35.62], [2.58, 3.34, 34.34]], "relaxed_positions_A": [[6.11, 2.11, 6.57], [6.11, 5.63, 6.58], [3.9, 1.76, 7.53], [3.9, 5.95, 7.54], [0.22, 3.87, 7.69], [2.41, 3.86, 7.63], [6.39, 0.01, 7.99], [2.48, 0.0, 8.5], [5.9, 3.86, 9.73], [3.29, 3.86, 10.04], [5.66, 15.45, 10.43], [3.47, 15.45, 10.47], [0.34, 2.12, 11.23], [0.34, 5.61, 11.23], [2.79, 1.78, 11.54], [2.79, 5.94, 11.54], [6.07, 2.08, 13.66], [6.07, 5.64, 13.66], [3.62, 1.75, 13.97], [3.62, 5.98, 13.97], [0.19, 3.86, 14.77], [2.37, 3.86, 14.77], [6.53, 0.0, 15.03], [2.55, 0.0, 15.41], [5.83, 3.86, 16.76], [3.25, 3.86, 17.14], [5.65, 0.0, 17.4], [3.47, 0.0, 17.4], [0.34, 2.12, 18.2], [0.34, 5.61, 18.2], [2.79, 1.78, 18.5], [2.79, 5.94, 18.5], [6.07, 2.08, 20.63], [6.07, 5.64, 20.63], [3.62, 1.75, 20.94], [3.62, 5.98, 20.94], [0.19, 3.86, 21.73], [2.37, 3.86, 21.74], [6.53, 0.0, 21.99], [2.55, 0.0, 22.38], [5.83, 3.86, 23.73], [3.25, 3.86, 24.11], [5.65, 0.0, 24.36], [3.47, 0.0, 24.37], [0.34, 2.12, 25.16], [0.34, 5.61, 25.16], [2.79, 1.78, 25.47], [2.79, 5.94, 25.47], [6.07, 2.08, 27.6], [6.07, 5.64, 27.6], [3.59, 1.5, 27.95], [3.62, 5.81, 27.91], [0.22, 3.87, 28.65], [2.39, 3.74, 28.68], [0.51, 15.45, 28.54], [2.66, 0.01, 29.7], [5.78, 3.79, 30.6], [3.4, 4.77, 30.78], [5.61, 0.15, 32.35], [3.23, 15.58, 32.14], [0.36, 2.31, 32.29], [6.46, 5.09, 32.75], [2.8, 2.87, 32.38], [2.24, 6.52, 32.3], [6.11, 9.84, 6.57], [6.11, 13.35, 6.58], [3.9, 9.49, 7.53], [3.9, 13.68, 7.54], [0.22, 11.59, 7.69], [2.41, 11.58, 7.63], [6.39, 7.73, 7.99], [2.48, 7.73, 8.5], [5.9, 11.59, 9.73], [3.29, 11.58, 10.04], [5.66, 7.72, 10.43], [3.47, 7.72, 10.47], [0.34, 9.84, 11.23], [0.34, 13.33, 11.23], [2.79, 9.51, 11.54], [2.79, 13.67, 11.54], [6.07, 9.81, 13.66], [6.07, 13.37, 13.66], [3.62, 9.47, 13.97], [3.62, 13.7, 13.97], [0.19, 11.59, 14.77], [2.37, 11.59, 14.77], [6.53, 7.72, 15.03], [2.55, 7.72, 15.41], [5.83, 11.59, 16.76], [3.25, 11.59, 17.14], [5.65, 7.72, 17.4], [3.47, 7.72, 17.4], [0.34, 9.84, 18.2], [0.34, 13.33, 18.2], [2.79, 9.51, 18.5], [2.79, 13.67, 18.5], [6.07, 9.81, 20.63], [6.07, 13.37, 20.63], [3.62, 9.47, 20.94], [3.62, 13.7, 20.94], [0.19, 11.59, 21.73], [2.37, 11.59, 21.74], [6.53, 7.72, 21.99], [2.55, 7.72, 22.38], [5.83, 11.59, 23.73], [3.25, 11.59, 24.11], [5.65, 7.72, 24.36], [3.47, 7.72, 24.37], [0.34, 9.84, 25.16], [0.34, 13.33, 25.16], [2.79, 9.51, 25.47], [2.79, 13.67, 25.47], [6.07, 9.81, 27.6], [6.07, 13.37, 27.6], [3.6, 9.64, 27.88], [3.58, 13.94, 27.95], [0.19, 11.58, 28.68], [2.37, 11.7, 28.72], [0.05, 7.76, 29.04], [2.57, 7.72, 29.15], [5.89, 11.54, 30.7], [3.4, 11.03, 30.93], [5.38, 7.28, 31.17], [3.37, 8.29, 31.13], [6.45, 9.28, 32.0], [0.22, 13.33, 32.2], [1.67, 10.58, 33.09], [2.82, 13.27, 32.28], [5.9, 0.25, 44.79], [4.25, 1.8, 43.54], [5.89, 0.25, 42.29], [0.98, 14.16, 40.98], [5.89, 0.26, 39.7], [4.25, 1.81, 38.4], [5.9, 0.26, 37.12], [4.26, 1.8, 35.87], [5.82, 0.23, 34.56], [5.9, 12.61, 44.79], [4.25, 14.16, 43.54], [5.89, 12.61, 42.29], [0.98, 11.07, 40.98], [5.89, 12.61, 39.7], [4.26, 14.15, 38.41], [5.92, 12.6, 37.04], [4.26, 14.18, 35.9], [5.84, 12.64, 34.45], [5.9, 9.52, 44.79], [4.25, 11.07, 43.54], [5.89, 9.52, 42.29], [0.98, 7.98, 40.98], [5.89, 9.52, 39.7], [4.26, 11.08, 38.39], [5.9, 9.55, 37.06], [4.29, 11.08, 35.73], [5.88, 9.44, 34.49], [5.9, 6.43, 44.79], [4.25, 7.98, 43.54], [5.89, 6.43, 42.29], [0.98, 4.89, 40.98], [5.89, 6.44, 39.7], [4.25, 7.98, 38.4], [5.89, 6.41, 37.08], [4.2, 7.96, 35.84], [5.87, 6.58, 34.59], [5.9, 3.34, 44.79], [4.25, 4.89, 43.54], [5.89, 3.34, 42.29], [0.98, 1.8, 40.98], [5.89, 3.35, 39.7], [4.25, 4.88, 38.38], [5.9, 3.36, 37.04], [4.24, 4.89, 35.76], [5.86, 3.26, 34.48], [2.62, 0.25, 44.79], [0.98, 1.8, 43.54], [2.62, 0.25, 42.29], [4.26, 14.16, 40.98], [2.62, 0.26, 39.7], [0.98, 1.8, 38.39], [2.61, 0.25, 37.11], [0.97, 1.78, 35.8], [2.68, 0.25, 34.58], [2.62, 12.61, 44.79], [0.98, 14.16, 43.54], [2.62, 12.61, 42.29], [4.26, 11.07, 40.98], [2.62, 12.61, 39.7], [0.98, 14.15, 38.39], [2.62, 12.6, 37.07], [0.98, 14.16, 35.79], [2.73, 12.76, 34.46], [2.62, 9.52, 44.79], [0.98, 11.07, 43.54], [2.62, 9.52, 42.29], [4.26, 7.98, 40.98], [2.62, 9.52, 39.7], [0.98, 11.08, 38.39], [2.62, 9.55, 37.1], [1.04, 11.06, 35.75], [2.64, 9.43, 34.61], [2.62, 6.43, 44.79], [0.98, 7.98, 43.54], [2.62, 6.43, 42.29], [4.26, 4.89, 40.98], [2.62, 6.44, 39.7], [0.97, 7.98, 38.4], [2.6, 6.42, 37.09], [0.96, 7.99, 35.87], [2.58, 6.53, 34.47], [2.62, 3.34, 44.79], [0.98, 4.89, 43.54], [2.62, 3.34, 42.29], [4.26, 1.8, 40.98], [2.62, 3.35, 39.7], [0.97, 4.89, 38.39], [2.6, 3.37, 37.07], [0.99, 4.9, 35.72], [2.65, 3.29, 34.47]], "largest_force_eV_per_A": 0.064}, "notes_on_the_results": {"warnings": ["The interface has rearranged, moving an atom of S in Ag₃AsS₄ by 1.7 Å. The work includes that, and another search could end elsewhere."]}, "run_times": ["structure search with the learned potential PET-MAD and D3 (218 atoms): 591 s on 16 vCPUs (AMD EPYC).", "r²SCAN+rVV10 potentials and edges of a bulk crystal in our DFT code (16 atoms): 13 s on 16 vCPUs (AMD EPYC).", "HSE06 band edges of a bulk crystal in our DFT code (16 atoms): 12 s on 16 vCPUs (Intel Xeon).", "r²SCAN+rVV10 relaxation of a slab in our DFT code, 3 runs (90 to 218 atoms): 84 to 3,793 s each on 16 vCPUs (AMD EPYC).", "r²SCAN+rVV10 single point of a slab in our DFT code (218 atoms): 371 s on 60 vCPUs (AMD EPYC).", "r²SCAN+rVV10 single point of a slab in our DFT code, 2 runs (90 to 128 atoms): 49 to 126 s each on 16 vCPUs (AMD EPYC)."]}